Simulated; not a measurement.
{"material": "amorphous Si₉₃Y₇ oxynitride with 23% N", "family": "silicate, aluminate and oxynitride glasses", "design": {"Al": 0, "Mg": 0, "Sr": 0, "La": 0, "Y": 7, "Sc": 0, "Ta": 0, "Ti": 0, "nitrogen": 23}, "nominal_atomic_percent": {"Si": 33.67, "Y": 2.53, "O": 49.12, "N": 14.67}, "method": "One small cell of this glass, which a learned potential quenched from the melt. r²SCAN in the DFT code relaxed the atoms without spin, in a cell whose volume the potential had set, and HSE06 was run on the result. A gap lies between a cell's highest filled and lowest empty levels at Γ, so tail and defect states count. The formation energy is from the elements' crystals and O₂ and N₂ molecules, with no correction. The quench is many orders of magnitude faster than any real melt's, and the glass has no hydrogen or pores, so a deposited film may be denser or lighter. This composition may crystallise, unmix or lose nitrogen when it is really melted.", "check_against_measurements": "None of these values has been checked against measurements.", "atoms_in_the_cell": {"N": 12, "O": 39, "Si": 27, "Y": 2}, "shows_crystalline_order": false, "formation_energy_ev_per_atom": -2.445, "r2scan_gap_ev": 3.609, "hse06_gap_ev": 4.544, "relaxation": {"converged": true, "steps": 6, "energy_change_ev": -0.09, "largest_force_left_ev_per_angstrom": 0.04}, "structure_from_the_learned_potential": {"cubic_cell_side_angstrom": 10.285, "positions_angstrom": {"N": [[5.381, 3.109, 4.25], [8.453, 4.458, 0.195], [3.73, 0.334, 4.153], [6.889, 4.155, 2.014], [5.048, 9.763, 6.755], [0.31, 8.666, 7.917], [1.112, 0.724, 9.499], [1.281, 8.392, 0.299], [7.911, 4.268, 4.709], [2.205, 7.14, 8.045], [5.593, 5.816, 3.998], [4.207, 7.903, 2.64]], "O": [[5.952, 8.6, 4.642], [7.133, 7.531, 2.704], [4.268, 3.403, 0.112], [7.644, 1.779, 0.565], [3.23, 2.798, 5.504], [6.341, 5.036, 6.768], [9.801, 0.864, 7.143], [8.756, 10.185, 9.3], [10.277, 6.129, 9.333], [10.231, 3.287, 9.02], [7.311, 9.471, 1.024], [3.375, 6.823, 0.098], [6.207, 4.771, 9.432], [4.028, 5.273, 8.288], [0.934, 6.661, 2.853], [8.673, 4.962, 7.652], [6.099, 0.024, 9.23], [1.822, 3.092, 0.521], [2.906, 0.778, 6.857], [3.474, 9.693, 9.139], [2.605, 5.693, 4.803], [7.798, 2.621, 6.893], [9.447, 8.223, 1.828], [9.498, 2.129, 4.94], [2.198, 2.902, 8.121], [5.538, 6.129, 1.14], [2.518, 8.777, 5.851], [3.221, 5.076, 1.906], [9.229, 2.978, 2.517], [7.624, 6.906, 0.199], [7.308, 8.261, 6.92], [7.584, 0.276, 5.679], [5.004, 7.748, 8.552], [3.117, 10.223, 1.322], [1.64, 9.072, 2.927], [0.251, 4.59, 4.286], [0.595, 7.026, 5.597], [4.681, 2.877, 7.788], [3.287, 2.556, 2.619]], "Si": [[7.447, 0.303, 10.156], [1.28, 2.454, 9.404], [5.722, 7.425, 3.53], [7.686, 4.187, 6.432], [0.871, 7.509, 9.129], [4.023, 2.151, 4.037], [10.152, 10.248, 8.449], [4.039, 6.48, 1.561], [6.9, 5.297, 0.67], [2.257, 9.858, 10.247], [6.42, 4.335, 3.666], [0.77, 8.047, 1.981], [7.91, 8.032, 1.416], [3.161, 3.547, 1.336], [8.134, 3.19, 1.314], [3.261, 2.308, 7.092], [8.651, 1.426, 6.148], [9.46, 4.691, 9.149], [4.824, 4.006, 9.002], [4.927, 9.471, 8.449], [6.549, 9.307, 5.979], [1.41, 7.932, 6.707], [3.249, 9.453, 2.798], [1.105, 5.999, 4.367], [3.597, 10.007, 5.811], [9.329, 3.517, 4.074], [3.641, 6.787, 8.809]], "Y": [[4.35, 4.852, 5.567], [7.072, 6.637, 8.158]]}}, "structure_relaxed_by_dft": {"cubic_cell_side_angstrom": 10.285, "positions_angstrom": {"N": [[5.358, 3.142, 4.279], [8.448, 4.437, 0.187], [3.721, 0.332, 4.152], [6.869, 4.137, 2.009], [5.05, 9.785, 6.752], [0.307, 8.653, 7.919], [1.11, 0.714, 9.482], [1.282, 8.382, 0.299], [7.92, 4.256, 4.699], [2.188, 7.12, 8.041], [5.605, 5.818, 4.013], [4.207, 7.905, 2.651]], "O": [[5.953, 8.602, 4.659], [7.135, 7.524, 2.728], [4.261, 3.409, 0.1], [7.647, 1.761, 0.571], [3.192, 2.813, 5.488], [6.377, 5.074, 6.756], [9.79, 0.854, 7.141], [8.756, 10.167, 9.309], [10.277, 6.119, 9.341], [10.237, 3.271, 9.022], [7.302, 9.459, 1.04], [3.37, 6.845, 0.104], [6.204, 4.763, 9.427], [4.029, 5.287, 8.283], [0.938, 6.64, 2.833], [8.695, 4.971, 7.649], [6.107, 0.003, 9.238], [1.82, 3.083, 0.529], [2.899, 0.79, 6.861], [3.474, 9.683, 9.143], [2.617, 5.713, 4.792], [7.817, 2.639, 6.885], [9.451, 8.211, 1.824], [9.514, 2.125, 4.939], [2.209, 2.911, 8.134], [5.531, 6.122, 1.128], [2.528, 8.777, 5.874], [3.228, 5.081, 1.896], [9.224, 2.972, 2.514], [7.634, 6.884, 0.224], [7.307, 8.304, 6.96], [7.579, 0.293, 5.674], [4.995, 7.746, 8.525], [3.111, 10.219, 1.317], [1.631, 9.059, 2.929], [0.27, 4.577, 4.285], [0.592, 7.033, 5.576], [4.671, 2.913, 7.75], [3.3, 2.555, 2.608]], "Si": [[7.452, 0.288, 10.175], [1.29, 2.45, 9.408], [5.726, 7.423, 3.548], [7.701, 4.201, 6.423], [0.867, 7.499, 9.13], [4.015, 2.175, 4.043], [10.132, 10.235, 8.439], [4.043, 6.486, 1.557], [6.892, 5.274, 0.671], [2.249, 9.853, 10.247], [6.423, 4.34, 3.67], [0.762, 8.033, 1.989], [7.901, 8.017, 1.434], [3.167, 3.552, 1.332], [8.127, 3.182, 1.318], [3.25, 2.329, 7.067], [8.65, 1.438, 6.136], [9.456, 4.675, 9.149], [4.815, 4.017, 8.994], [4.929, 9.474, 8.447], [6.556, 9.326, 5.981], [1.402, 7.922, 6.693], [3.236, 9.448, 2.797], [1.12, 5.989, 4.354], [3.59, 10.016, 5.822], [9.34, 3.511, 4.068], [3.633, 6.788, 8.813]], "Y": [[4.361, 4.867, 5.578], [7.102, 6.657, 8.162]]}}, "run_times": ["a learned potential's quench at 7 K/ps in LAMMPS, 4 melts to a run, 4 runs (398 to 401 atoms): 3,769 to 5,659 s each on 4 vCPUs (AMD EPYC).", "a learned potential's quench of 6 small cells in LAMMPS (80 atoms): 192 s on 4 vCPUs (AMD EPYC).", "r²SCAN relaxation, 6 runs (80 to 83 atoms): 18 to 66 s each on 16 vCPUs (AMD EPYC, Intel Xeon).", "r²SCAN single point, 6 runs (80 to 83 atoms): 9 to 16 s each on 16 vCPUs (Intel Xeon).", "HSE06 single point, 6 runs (80 to 83 atoms): 23 to 30 s each on 16 vCPUs (Intel Xeon)."]}